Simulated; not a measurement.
{"series": "The size of Ni on a site of In in crystals with a gap, at the charge 0", "what_changes": "the host", "about": "These values are gathered from the members' own records, and the series may have further members that aren't given here. A pair of members is compared in the methods that have both. The methods disagree on it if two put it in opposite orders, each by more than any stated margin, and it's otherwise too close to tell if one is within that margin. Signs are counted likewise. A percentage is null where the mean size is within the margin. Agreement between methods doesn't show that they're right.", "quantities": [{"quantity": "the relaxation volume, in Å³", "methods_and_checks": ["Plane-wave PAW DFT, from supercells' stresses, with each method on its own lattice. Against measurements, and as a share of their mean size, HSE06 missed the volumes of 12 dopants in Si, Ge, GaAs and diamond by 20% on average, the pressure shifts of 16 levels in Si, Ge, GaAs and InP by 19%, and the traceless dipoles of 6 defects in Si and diamond by 26%, with every clear sign right. Most of those levels' shifts are largely the band's own. No other host was checked, and so no oxide or nitride."], "members": [{"member": "bixbyite In2O3", "HSE06": -9.7, "DD-r²SCAN": -9.3, "r²SCAN": -9.7}, {"member": "zinc-blende InP", "HSE06": -18.5, "DD-r²SCAN": -19.1, "r²SCAN": -20.5}], "agreement": {"margin": 0.7, "all methods": {"on_each_member's_sign": {"agree": 2, "disagree": 0}, "on_each_pair's_order": {"agree": 1, "disagree": 0}}, "DD-r²SCAN against HSE06": {"on_each_member's_sign": {"agree": 2, "disagree": 0}, "on_each_pair's_order": {"agree": 1, "disagree": 0}, "mean_difference": -0.1, "mean_absolute_difference_as_percent_of_the_mean_size": 3.5, "mean_absolute_difference_in_changes_between_members_as_percent_of_their_mean_size": 11.4}, "r²SCAN against HSE06": {"on_each_member's_sign": {"agree": 2, "disagree": 0}, "on_each_pair's_order": {"agree": 1, "disagree": 0}, "mean_difference": -1.0, "mean_absolute_difference_as_percent_of_the_mean_size": 7.1, "mean_absolute_difference_in_changes_between_members_as_percent_of_their_mean_size": 22.7}}}]}